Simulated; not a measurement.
{"formula": "VMnAs2", "space_group": "Pnnm", "property": "orbital make-up of the electronic states", "method": {"name": "r²SCAN, with Löwdin's projections of the states", "program": "our DFT code", "known_error": "In our tests on 61 crystals, our DFT code and VASP agreed within 0.05 eV on a centre and 1 point on a share nine times in ten, but another choice of orbitals often changes a share by 10 to 60% of itself, and typically moves a centre by 0.1 eV, or by 0.3 for an early metal's d and 0.7 for a metal's p."}, "notes": ["Our DFT code projects the states on free atoms' orbitals, made orthogonal by Löwdin's method, and our own script averages over energy, so counts and shares are approximate.", "A shell's centre is the mean energy of the middle 80% of its filled states, over all its element's atoms, and its marks are the means around their 10% and 90% points. Its count includes its share of the bonds, so a formally empty shell has one too.", "Energies are from the Fermi level, and states are counted down to −12 eV, or −17 for V 3d, As 4s and As 4p. A shell may have gaps between its marks, so its centre is a mean and needn't be a level. Weight in a distant band can pull a mark far out, and the centre too.", "Densities of states are of both spins, and are converged to about 5%, except beside narrow peaks and in dips. Those at the Fermi level are averaged over about 0.1 eV, so beside a steep edge they take in its tail.", "The rest of the states lies in shells that aren't named, such as most elements' outer s, or in no orbital, as between the atoms. Most metals' empty p shells aren't projected on, so their neighbours' counts and shares take in part of that weight.", "The remaining notes are on the crystal's structure and ground state.", "r²SCAN can give a metal moments that are too large, or that the real one lacks, and can choose the wrong order."], "values": {"filled_shells": {"V 3d": {"electrons_per_atom": 3.9, "centre_eV": -1.91, "lower_mark_eV": -4.9, "upper_mark_eV": -0.4}, "Mn 3d": {"electrons_per_atom": 5.5, "centre_eV": -3.37, "lower_mark_eV": -4.9, "upper_mark_eV": -1.5}, "As 4s": {"electrons_per_atom": 1.7, "centre_eV": -11.46, "lower_mark_eV": -12.5, "upper_mark_eV": -8.6}, "As 4p": {"electrons_per_atom": 3.9, "centre_eV": -3.55, "lower_mark_eV": -5.6, "upper_mark_eV": -1.6}}, "states_at_the_fermi_level_per_eV_per_atom": 0.44, "mean_states_per_eV_per_atom_in_ranges_from_the_fermi_level": {"−1.5 to 0 eV": 0.54, "−0.3 to 0 eV": 0.63, "0 to 0.3 eV": 0.34, "0 to 1.5 eV": 0.66}, "shares_at_the_fermi_level_percent": {"V 3d": 44, "As 4p": 25, "Mn 3d": 23, "As 4s": 2, "the rest": 5}, "states_at_the_fermi_level_per_eV_per_atom_of_its_element": {"V 3d": 0.77, "Mn 3d": 0.41, "As 4s": 0.021, "As 4p": 0.22}}, "structure": {"cell": {"a": 5.84, "b": 6.53, "c": 3.563}, "sites": [["V", "2a", 0, 0, 0], ["Mn", "2d", 0, 0.5, 0.5], ["As", "4g", 0.2453, 0.3292, 0]], "relaxed_in": "r²SCAN", "starting_structure": "a guess, made by putting other elements into another crystal's structure, and relaxing or resizing it with learned potentials"}, "ground_state": {"method": "r²SCAN", "program": "our DFT code", "energy_above_hull_meV_per_atom": 9, "magnetic_order": "ferromagnetic"}, "notes_on_the_results": {"notes": ["Within 1.5 eV of the Fermi level the density of states, per eV and atom and averaged over about 0.1 eV, is highest (0.97) at the upper end of that range. Within 1.5 eV of the Fermi level it is lowest (0.14) at −0.55 eV."]}, "run_times": {"this_property": ["Our DFT code, r²SCAN single point with density of states (8 atoms, 360 k-points, 1,980-point k-mesh for the density of states, spin-polarised): 48 s on 16 vCPUs (AMD EPYC)."]}}